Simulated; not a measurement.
{"series": "Adsorption of pyridine on F-ended (0001) faces of semiconductors", "what_changes": "the compound", "about": "These values are gathered from the members' own records, and the series may have further members that aren't given here. A pair of members is compared in the methods that have both. The methods disagree on it if two put it in opposite orders, each by more than any stated margin, and it's otherwise too close to tell if one is within that margin. Signs are counted likewise. A percentage is null where the mean size is within the margin. Agreement between methods doesn't show that they're right.", "quantities": [{"quantity": "adsorption energy, in eV", "methods_and_checks": ["Plane-wave PAW DFT, with one adsorbate in a periodic slab's cell. A learned potential proposed the poses, r²SCAN+rVV10 relaxed the best, and the other functionals took its lowest structure, which they relaxed again on metals and left as it was elsewhere, so another form may be lower in them. Each value is for the lowest structure found in which the adsorbate stays whole, counted from the clean slab and the free adsorbate, and is negative for binding. A member that reacted in every start, or in effect in its lowest structure, is missing. Reactions weren't searched for and no barrier was calculated, so a member with no remark on a lower product may be only metastable too. Members can also differ in their cell, as each one's coverage shows, and unlike surfaces in their slab's thickness and in how fully they're ended."], "members": [{"member": "AlN(0001), with three F for every four top Al atoms", "note": "1.0 per nm²; N bonded to the surface's Al at 1.96 Å, with 7 Al–F bonds of the slab opened; its class is unchecked against measurements", "r²SCAN+rVV10": -2.43, "rev-vdW-DF2": -2.1, "RPBE-D3": -2.17, "HSE06-D3": -2.52, "ωB97M-V": -2.28}, {"member": "GaN(0001), with three F for every four top Ga atoms", "note": "1.0 per nm²; N bonded to the surface's Ga at 2.00 Å, with 3 Ga–F bonds of the slab opened; its class is unchecked against measurements", "r²SCAN+rVV10": -2.14, "rev-vdW-DF2": -1.88, "RPBE-D3": -1.87, "HSE06-D3": -2.19, "ωB97M-V": -2.11}, {"member": "fluorinated wurtzite ZnO(0001), with 5.6 bridging F per nm²", "note": "0.9 per nm²; N bonded to the surface's Zn at 2.06 Å, with 2 Zn–F bonds of the slab opened; its class is unchecked against measurements", "r²SCAN+rVV10": -1.57, "rev-vdW-DF2": -1.36, "RPBE-D3": -1.38, "HSE06-D3": -1.5, "ωB97M-V": -1.49}], "agreement": {"margin": 0.05, "all methods": {"on_each_member's_sign": {"agree": 3, "disagree": 0}, "on_each_pair's_order": {"agree": 3, "disagree": 0}}, "rev-vdW-DF2 against r²SCAN+rVV10": {"on_each_member's_sign": {"agree": 3, "disagree": 0}, "on_each_pair's_order": {"agree": 3, "disagree": 0}, "mean_difference": 0.267, "mean_absolute_difference_as_percent_of_the_mean_size": 13.0, "mean_absolute_difference_in_changes_between_members_as_percent_of_their_mean_size": 14.0}, "RPBE-D3 against r²SCAN+rVV10": {"on_each_member's_sign": {"agree": 3, "disagree": 0}, "on_each_pair's_order": {"agree": 3, "disagree": 0}, "mean_difference": 0.24, "mean_absolute_difference_as_percent_of_the_mean_size": 11.7, "mean_absolute_difference_in_changes_between_members_as_percent_of_their_mean_size": 9.3}, "HSE06-D3 against r²SCAN+rVV10": {"on_each_member's_sign": {"agree": 3, "disagree": 0}, "on_each_pair's_order": {"agree": 3, "disagree": 0}, "mean_difference": -0.0233, "mean_absolute_difference_as_percent_of_the_mean_size": 3.4, "mean_absolute_difference_in_changes_between_members_as_percent_of_their_mean_size": 18.6}, "ωB97M-V against r²SCAN+rVV10": {"on_each_member's_sign": {"agree": 3, "disagree": 0}, "on_each_pair's_order": {"agree": 3, "disagree": 0}, "mean_difference": 0.0867, "mean_absolute_difference_as_percent_of_the_mean_size": 4.2, "mean_absolute_difference_in_changes_between_members_as_percent_of_their_mean_size": 14.0}}}]}